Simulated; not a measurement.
{"formula": "SrZnCmRuO6", "space_group": "Pc", "property": "effective masses", "method": {"name": "r²SCAN without spin–orbit coupling or phonons, as the bare bands' conductivity masses, averaged over each edge's carriers at 300 K", "program": "The DFT code and BoltzTraP2 26.3.1"}, "notes": ["A carrier's mass is the harmonic mean over directions.", "The distance to the next band is the least at one k-point, among the states within 0.1 eV of the edge.", "The moments are held in their order, which a real crystal may have lost at 300 K. Another order, even of nearly the same energy, can halve or double a heavy mass.", "In reality an actinide's 5f bands are much changed by spin–orbit coupling and by correlation, which are left out, so the figures for any edge that is made of them are only a rough guide.", "The remaining notes are on the crystal's structure and ground state.", "Nearly all the compounds of Cm from which the hull is built are copies of like elements' compounds, so a missing competing phase is likelier than usual.", "With spin–orbit coupling a gap in r²SCAN is usually too narrow, so it needn't be nearer the real one than the gap without.", "The magnetic orders were compared without spin–orbit coupling, which is strong on Ru, and can change which is lowest.", "r²SCAN can choose the wrong magnetic order, or give one to a crystal that really has none."], "caution": "Some of these results are doubtful; see the notes after them.", "values": {"electron_mass_mₑ": 3.9, "electron_masses_by_direction_mₑ": {"along b": 1.9, "at 3° from c": 4.4, "at 3° from the normal to the bc plane": 38}, "electron_density_of_states_mass_mₑ": 4.6, "effective_density_of_conduction_states_at_300_K_per_cm3": 2.4e+20, "distance_to_the_next_conduction_band_of_its_spin_eV": 0.0, "hole_mass_mₑ": 9.4, "hole_masses_by_direction_mₑ": {"along b": 6.2, "at 6° from c": 9.0, "at 6° from the normal to the bc plane": 22}, "hole_density_of_states_mass_mₑ": 12, "effective_density_of_valence_states_at_300_K_per_cm3": 1.1e+21, "distance_to_the_next_valence_band_of_its_spin_eV": 0.0}, "structure": {"cell": {"a": 5.518, "b": 5.657, "c": 9.548, "beta": 125.22}, "sites": [["Sr", "2a", 0, 0.211, 0], ["Zn", "2a", 0.2567, 0.2394, 0.7486], ["Cm", "2a", 0.5215, 0.3095, 0.4993], ["Ru", "2a", 0.7573, 0.2471, 0.2507], ["O", "2a", 0.0992, 0.2324, 0.4937], ["O", "2a", 0.447, 0.2766, 0.0074], ["O", "2a", 0.5139, 0.0575, 0.2983], ["O", "2a", 0.5904, 0.4784, 0.7932], ["O", "2a", 0.8956, 0.0414, 0.7023], ["O", "2a", 0.9961, 0.4591, 0.2139]], "relaxed_in": "r²SCAN", "starting_structure": "a guess, made by putting other elements into another crystal's structure, with its cell estimated from like compounds, by learned potentials and a fit to DFT's volumes"}, "ground_state": {"method": "r²SCAN", "program": "dft", "energy_above_hull_meV_per_atom": 8, "magnetic_order": "antiferromagnetic", "kind_of_order_is_decided_in_this_method": false}, "notes_on_the_results": {"notes": ["Two bands of one spin meet at the valence top, to within 5 meV.", "The gap of these bands, 1.31 eV, is well under HSE06's, 2.58, so their edges may be other states than the real ones, or have other shapes.", "The magnetic cell is twice as large as the crystal's primitive cell. That folds the bands, so the next band can be the same one, brought from another wavevector.", "The remaining notes are on the crystal's structure and ground state.", "The magnetic order is undecided, since the lowest states are too close to rank with confidence.", "The gap depends on the order: in r²SCAN and on the same k-points, another state, with a net moment of 4.0 μB per formula unit, has a gap that is 0.18 eV narrower.", "The ground state's band edges weren't searched for again with spin–orbit coupling, so its gap with that may be too wide.", "Without a U, the gap in r²SCAN of a compound with moments on an open d shell can be several times too narrow."], "on_the_method": {"known_error": "We have no test on magnets or on bands as narrow as its electrons' and holes', whose masses depend strongly on the functional, and whose real carriers often hop as small polarons."}}, "run_times": {"this_property": ["r²SCAN single point with band energies, 9 runs (40 atoms, 80 k-points, spin-polarised): from 59 s (bands at 1 k-point) to 18 min (bands at 160 k-points) on 16 vCPUs, summing to 94 min.", "BoltzTraP2, band interpolation and Boltzmann transport (40 atoms, 30 bands, 437 irreducible k-points): 21 s on 4 vCPUs (AMD EPYC).", "Together these used 25 vCPU-hours."]}}